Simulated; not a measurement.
{"material": "Pm-3m LaMg(110) on P-4m2 HgCdTe₂(100) [zincblende (110)]", "family": "metals on semiconductors and insulators", "design": {"substrate": "HgCdTe2", "film": "LaMg", "fit": 1}, "method": "One abrupt interface between two stoichiometric slabs in vacuum, at 0 K, with the film strained to the substrate. Indices are on the axes of each space group's standard setting. Each crystal was relaxed beforehand in r²SCAN+rVV10 in VASP. The learned potential PET-MAD ranked its faces and endings, and with D3 chose the arrangement, and but for magnetic metals and some other magnets set the film's thinning and inner displacements and each slab's far face, which DFT holds as they are. r²SCAN+rVV10 in our DFT code (PAW, 480 eV, dipole correction) relaxed up to 6 Å on each side of the interface, and the same atoms of each slab alone, for up to three pairs of endings. The values are those of the pair with the highest work of separation less the cost of its two cuts, which is the potential's less what the bare slabs gain in DFT. Band edges are those of the unstrained bulk crystals in HSE06, plus any spin–orbit shift from r²SCAN in VASP, lined up by the atoms' potentials in each slab's middle, and followed to the interface along any field there.", "check_against_measurements": {"summary": "The barriers were compared with published measurements on 249 pairs, whatever face was measured and with a pair's two barriers related by its measured gap, and were 0.45 eV off for electrons and 0.53 for holes (root mean square), with the largest misses on wide gaps. Their differences between two substrates under one metal beat predicting none, though for electrons only narrowly without the gaps of over 5 eV, but those between two metals on one substrate didn't: they were 0.44 eV off against 0.38, though 70% of those measured at 0.2 eV or more had the right sign. The works were compared with those of 62 pairs, mostly from liquid drops on ceramics or glass and then raised by 28% (the median by which the solid metals' calculated surface energies exceed their liquids' measured surface tensions), and were 0.76 J/m² too high on average, most of all on nitrides, SiC and diamond, and their differences were worse than predicting none (1.04 against 0.54 J/m²). The dipole is unchecked. Where two metals' barriers were calculated to differ by 0.65 eV or more, the measured difference was typically a third of that, so a ranking of metals is the calculation's, and may not hold in real contacts. The 25 electron barriers that were calculated at 0.6 eV or less, with 1.5 eV or more for holes, were 0.5 eV too low on average. About a fifth of the library was added after this comparison: most of its magnets, ordered alloys and semimetals, every crystal of over 24 atoms, and those with Pr, Nd or a noble gas. Eleven electron barriers with those metals, seven of them Cr's, were then 0.77 eV off, or 0.43 without Cr on BN, which was 2.2 eV too low. Three more were stopped unfinished.", "properties": {"electron barrier": {"bar": "missed, with an error in a change of substrate of 0.63 eV, against a bar of 0.40 and 1.31 for predicting no change", "least_change_taken_as_resolved": "0.65 eV"}, "hole barrier": {"bar": "missed, with an error in a change of substrate of 0.80 eV, against a bar of 0.40 and 1.71 for predicting no change", "least_change_taken_as_resolved": "0.8 eV"}}, "failed": {"a barrier's change between two metals on one substrate": "an error of 0.44 eV, against a bar of 0.40 and 0.38 for predicting no change", "work of separation": "an error in a change of 1.04 J/m², against a bar of 0.45 and 0.54 for predicting no change"}}, "known_limit": "Against measurements of liquid metals on crystals with a gap, this method's works of separation did worse than predicting no change. They are those of ideal, clean faces, and can be many times the measured ones, above all on diamond, SiC and nitrides.", "warnings": ["Spin–orbit coupling may close or invert HgCdTe₂'s gap, which these edges don't allow for, so they may be out by a few tenths of an eV.", "Under this face, HgCdTe₂'s ordered cell has planes with unlike shares of Hg and Cd, where a random alloy's are alike. So its bare levels and the values belong to this ordering and ending, and needn't be the alloy's.", "HgCdTe₂ is a small ordered cell, which stands for a crystal whose mixed atoms are usually disordered. Its gap and band edges may differ from a random one's by a few tenths of an eV.", "Nothing tests how far the two crystals would react in time, or whether this interface could be grown. Other faces, endings or oxygen contents can give very different values."], "caution": "Some of these results are doubtful; see the notes after them.", "substrate": {"formula": "HgCdTe2", "space_group": "P-4m2", "lattice_lengths_A": [4.609, 4.609, 6.555], "face": "(100)", "cells_in_the_ending": 1, "outer_planes_before_relaxing": "HgTe, CdTe at 2.3 Å", "on_the_relaxed_bare_face": "each element's outermost atom lies at a depth of 0.0 Å for Te, 0.8 Å for Hg and 2.4 Å for Cd", "hse06_gap_eV": 0.43, "r2scan_rvv10_gap_without_spin_orbit_coupling_eV": 0.29, "spin_orbit_coupling_included": true, "bare_ionisation_energy_eV": 5.21, "bare_electron_affinity_eV": 4.77}, "film": {"formula": "LaMg", "space_group": "Pm-3m", "lattice_lengths_A": [3.963, 3.963, 3.963], "face": "(110)", "cells_in_the_ending": 1, "outer_planes_before_relaxing": "LaMg, LaMg at 2.8 Å", "on_the_relaxed_bare_face": "each element's outermost atom lies at a depth of 0.0 Å for Mg and 0.2 Å for La", "note": "The lattice lengths are the unstrained crystal's, and the bare levels the strained film's.", "bare_work_function_eV": 3.38}, "fit": "4 cells of LaMg(110) on 3 of HgCdTe₂(100), with [001] along [011], in 90.6 Å² and 100 atoms; the film is strained by +1.3% and +0.7% in the plane and −0.5% along its normal", "values": {"electron_barrier_eV": -0.34, "hole_barrier_eV": 0.77, "work_of_separation_J_per_m2": 1.79, "shortest_distance_across_A": 2.86, "interface_dipole_eV": -1.05}, "standard_errors": {"electron_barrier_eV": 0.34, "hole_barrier_eV": 0.34, "interface_dipole_eV": 0.34}, "definitions": {"electron_barrier_eV": "The substrate's conduction edge less the Fermi level.", "hole_barrier_eV": "The Fermi level less the substrate's valence edge.", "work_of_separation_J_per_m2": "The energy to part the interface into two relaxed slabs, with the film still strained.", "shortest_distance_across_A": "The shortest distance between an atom of the substrate and one of the film.", "interface_dipole_eV": "How far joining raises the film's levels against the substrate's, from where a common vacuum level puts them.", "standard_errors": "Rough allowances for tied endings, a field in a slab, charge in r²SCAN's bands or a semimetal's gap on the k-mesh. They aren't statistical, and leave out the method's own error."}, "search": ["the learned potential PET-MAD, with D3's dispersion, relaxed 32 placings of 2 pairs of endings, and has a work of separation of 1.76 J/m² for this one", "HgCdTe₂ ends, before relaxing and in one cell of its face, in HgTe, CdTe at 2.3 Å", "LaMg ends, before relaxing and in one cell of its face, in LaMg, LaMg at 2.8 Å", "HgCdTe₂'s indices are on its ordered cell's axes, and its (100) is the (110) face of its parent zincblende"], "other_endings": ["in the same DFT with HgCdTe₂ ending in CdTe, HgTe at 2.3 Å, which ranks 0.39 J/m² behind: electron barrier −0.44 eV, hole barrier 0.87 eV, dipole −0.85 eV and work of separation 1.40 J/m², with a bare ionisation energy of 5.10 eV for HgCdTe₂ and Mg–Cd nearest across (its joined cell's furthest atom, of Cd, moved 1.30 Å; less sure, for charge in r²SCAN's own bands, a negative barrier, a rearranged joined cell and the start of a reaction or of mixing)"], "bonding": "shortest distance across 2.86 Å (Mg–Hg, the film's atom first); contacts within 1.17 times their covalent radii and 0.7 Å of both atoms' shortest: Mg–Hg 4.4 per nm² at 2.86–3.12 Å, Mg–Te 4.4 per nm² at 2.93–3.06 Å, La–Hg 5.5 per nm² at 3.13–3.26 Å, La–Te 6.6 per nm² at 3.13–3.26 Å", "structure": {"cell_A": [[4.609, 6.555, 0.0], [-9.218, 6.555, 0.0], [0.0, 0.0, 48.0]], "symbols": "Cd Te Hg Te Cd Te Hg Te Cd Te Hg Te Cd Te Hg Te Cd Te Hg Te Cd Te Hg Te Cd Te Hg Te Cd Te Hg Te Cd Te Hg Te Cd Te Hg Te Cd Te Hg Te Cd Te Hg Te Cd Te Hg Te Cd Te Hg Te Cd Te Hg Te La Mg La Mg La Mg La Mg La Mg La Mg La Mg La Mg La Mg La Mg La Mg La Mg La Mg La Mg La Mg La Mg La Mg La Mg La Mg La Mg", "substrate_atoms": 60, "positions_from_the_learned_potential_A": [[-2.3, 9.4, 7.55], [-4.61, 8.07, 6.73], [-4.61, 6.68, 9.16], [-6.91, 4.98, 9.32], [-2.3, 9.83, 11.58], [-4.61, 8.2, 11.58], [-4.61, 6.56, 13.88], [-2.3, 11.46, 13.88], [-2.3, 9.83, 16.19], [-4.61, 8.2, 16.19], [-4.61, 6.56, 18.49], [-2.3, 11.46, 18.49], [-2.3, 9.83, 20.8], [-4.61, 8.2, 20.8], [-4.61, 6.56, 23.1], [-2.3, 11.46, 23.1], [-2.36, 9.85, 25.4], [-4.62, 8.15, 25.5], [-3.86, 7.19, 28.12], [-2.35, 10.89, 28.26], [-6.91, 9.4, 7.55], [0.0, 1.51, 6.73], [0.0, 0.12, 9.16], [2.31, 4.98, 9.32], [2.3, 3.28, 11.58], [-0.0, 1.65, 11.58], [0.0, 0.0, 13.88], [2.3, 4.91, 13.88], [2.3, 3.28, 16.19], [-0.0, 1.65, 16.19], [0.0, 0.0, 18.49], [2.3, 4.91, 18.49], [2.3, 3.28, 20.8], [-0.0, 1.65, 20.8], [0.0, 0.0, 23.1], [2.3, 4.91, 23.1], [-6.78, 9.96, 25.45], [0.08, 1.84, 25.23], [0.02, 1.39, 27.99], [2.59, 4.96, 27.9], [-2.3, 2.85, 7.55], [0.0, 8.07, 6.73], [0.0, 6.68, 9.16], [-2.3, 4.98, 9.32], [-2.3, 3.28, 11.58], [0.0, 8.2, 11.58], [0.0, 6.56, 13.88], [-2.3, 4.91, 13.88], [-2.3, 3.28, 16.19], [0.0, 8.2, 16.19], [0.0, 6.56, 18.49], [-2.3, 4.91, 18.49], [-2.3, 3.28, 20.8], [0.0, 8.2, 20.8], [0.0, 6.56, 23.1], [-2.3, 4.91, 23.1], [-2.39, 3.18, 25.27], [-0.1, 8.14, 25.41], [-0.4, 6.89, 27.99], [-2.5, 3.92, 28.06], [-0.15, 9.28, 41.26], [-1.3, 2.73, 41.27], [2.15, 7.65, 38.57], [-3.61, 4.37, 38.6], [-0.16, 9.29, 35.8], [-1.31, 2.74, 35.8], [2.12, 7.64, 33.06], [-3.71, 4.32, 32.99], [-0.17, 9.37, 30.04], [-1.34, 2.41, 30.3], [-4.76, 12.56, 41.26], [-5.91, 6.01, 41.27], [-2.46, 10.93, 38.57], [-8.22, 7.65, 38.6], [-4.77, 12.57, 35.8], [-5.92, 6.01, 35.8], [-2.51, 10.99, 33.09], [-8.25, 7.71, 32.96], [-4.5, 12.29, 30.22], [-5.63, 6.17, 30.29], [-2.45, 6.0, 41.26], [1.01, 6.01, 41.27], [-0.15, 4.37, 38.57], [-1.3, 7.65, 38.6], [-2.46, 6.01, 35.8], [0.99, 6.01, 35.8], [-0.19, 4.41, 33.05], [-1.31, 7.82, 33.01], [-2.15, 5.85, 30.48], [1.25, 6.16, 30.24], [-7.06, 9.28, 41.26], [-3.6, 9.28, 41.27], [-4.76, 7.65, 38.57], [-5.91, 10.93, 38.6], [-7.07, 9.29, 35.8], [-3.62, 9.29, 35.8], [-4.8, 7.67, 33.11], [-5.99, 10.91, 32.96], [-7.16, 9.33, 30.13], [-3.61, 8.99, 30.33]], "relaxed_positions_A": [[-2.3, 9.4, 7.55], [-4.61, 8.07, 6.73], [-4.61, 6.68, 9.16], [-6.91, 4.98, 9.32], [-2.3, 9.83, 11.58], [-4.61, 8.2, 11.58], [-4.61, 6.56, 13.88], [-2.3, 11.46, 13.88], [-2.3, 9.83, 16.19], [-4.61, 8.2, 16.19], [-4.61, 6.56, 18.49], [-2.3, 11.46, 18.49], [-2.3, 9.83, 20.8], [-4.61, 8.2, 20.8], [-4.61, 6.56, 23.1], [-2.3, 11.46, 23.1], [-2.39, 9.86, 25.45], [-4.64, 8.14, 25.48], [-3.65, 7.18, 28.05], [-2.36, 10.91, 28.25], [-6.91, 9.4, 7.55], [0.0, 1.51, 6.73], [0.0, 0.12, 9.16], [2.31, 4.98, 9.32], [2.3, 3.28, 11.58], [0.0, 1.65, 11.58], [0.0, 0.0, 13.88], [2.3, 4.91, 13.88], [2.3, 3.28, 16.19], [0.0, 1.65, 16.19], [0.0, 0.0, 18.49], [2.3, 4.91, 18.49], [2.3, 3.28, 20.8], [0.0, 1.65, 20.8], [0.0, 0.0, 23.1], [2.3, 4.91, 23.1], [-6.8, 9.96, 25.48], [0.07, 1.82, 25.21], [0.09, 1.39, 27.99], [2.59, 4.97, 27.89], [-2.3, 2.85, 7.55], [0.0, 8.07, 6.73], [0.0, 6.68, 9.16], [-2.3, 4.98, 9.32], [-2.3, 3.28, 11.58], [0.0, 8.2, 11.58], [0.0, 6.56, 13.88], [-2.3, 4.91, 13.88], [-2.3, 3.28, 16.19], [0.0, 8.2, 16.19], [0.0, 6.56, 18.49], [-2.3, 4.91, 18.49], [-2.3, 3.28, 20.8], [0.0, 8.2, 20.8], [0.0, 6.56, 23.1], [-2.3, 4.91, 23.1], [-2.4, 3.15, 25.26], [-0.11, 8.14, 25.38], [-0.39, 6.9, 27.98], [-2.51, 3.89, 28.04], [-0.14, 9.27, 41.32], [-1.28, 2.72, 41.32], [2.16, 7.64, 38.63], [-3.59, 4.36, 38.65], [-0.14, 9.28, 35.86], [-1.3, 2.73, 35.86], [2.12, 7.64, 33.09], [-3.69, 4.33, 33.04], [-0.15, 9.36, 30.09], [-1.36, 2.42, 30.3], [-4.74, 12.55, 41.32], [-5.89, 6.0, 41.32], [-2.45, 10.92, 38.63], [-8.2, 7.64, 38.65], [-4.75, 12.56, 35.86], [-5.91, 6.01, 35.86], [-2.49, 10.95, 33.12], [-8.25, 7.68, 33.04], [-4.53, 12.31, 30.25], [-5.65, 6.18, 30.23], [-2.44, 6.0, 41.32], [1.02, 6.0, 41.32], [-0.14, 4.36, 38.63], [-1.29, 7.64, 38.65], [-2.45, 6.01, 35.86], [1.01, 6.01, 35.86], [-0.19, 4.41, 33.08], [-1.31, 7.77, 33.07], [-2.13, 5.86, 30.44], [1.27, 6.18, 30.25], [-7.05, 9.27, 41.32], [-3.59, 9.28, 41.32], [-4.75, 7.64, 38.63], [-5.9, 10.92, 38.65], [-7.06, 9.28, 35.86], [-3.6, 9.28, 35.86], [-4.81, 7.67, 33.07], [-5.96, 10.92, 33.04], [-7.17, 9.38, 30.18], [-3.62, 8.98, 30.27]], "largest_force_eV_per_A": 0.016}, "notes_on_the_results": {"warnings": ["The Fermi level has reached r²SCAN's own conduction band, whose carriers hold it back, so the barriers are less sure. The edges are read just behind the relaxed atoms.", "A negative barrier's size isn't reliable, since the edges were corrected after the charge had settled, and the k-mesh misses the band's extremum. It means that there is little or no barrier, and that the other is about the gap.", "The joined cell has rearranged, moving an atom of Hg in HgCdTe₂ by 1.4 Å, and another search could end elsewhere.", "The crystals have begun to react or mix, and the values include that. These atoms have lost at least half of their shortest bonds to their own crystal, and are bonded to the other: 1 Te of HgCdTe₂ (from Hg to Mg)."]}, "run_times": ["structure search with the learned potential PET-MAD and D3 (100 atoms): 254 s on 16 vCPUs (AMD EPYC).", "r²SCAN+rVV10 potentials and edges of a bulk crystal in our DFT code (4 atoms): 4 s on 16 vCPUs (AMD EPYC).", "HSE06 band edges of a bulk crystal in our DFT code (4 atoms): 8 s on 16 vCPUs (AMD EPYC).", "r²SCAN+rVV10 relaxation of a slab in our DFT code, 4 runs (60 to 100 atoms): 90 to 365 s each on 16 vCPUs (AMD EPYC).", "r²SCAN+rVV10 single point of a slab in our DFT code, 4 runs (60 to 100 atoms): 111 to 653 s each on 16 vCPUs (AMD EPYC, Intel Xeon).", "r²SCAN+rVV10 relaxation of a slab in our DFT code (40 atoms): 130 s on 16 vCPUs (AMD EPYC).", "r²SCAN+rVV10 single point of a slab in our DFT code (40 atoms): 221 s on 16 vCPUs (Intel Xeon)."]}